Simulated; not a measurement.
{"formula": "Ba3LaScS6", "space_group": "R-3c", "property": "effective masses", "method": {"name": "r²SCAN+rVV10 without spin–orbit coupling or phonons, as the bare bands' conductivity masses, averaged over each edge's carriers at 300 K", "program": "The DFT code and BoltzTraP2 26.3.1", "known_error": "In our tests against HSE06 with spin–orbit coupling, r²SCAN's mean masses were 8% off for the electrons of 12 semiconductors and 13% off for the holes of nine, which were mostly too light."}, "notes": ["A carrier's mass is the harmonic mean over directions.", "The distance to the next band is the least at one k-point, among the states within 0.1 eV of the edge.", "Coordinates of k are in the reciprocal axes of the conventional cell.", "The remaining notes are on the crystal's structure and ground state.", "The gap in r²SCAN+rVV10 is typically 20 to 30% too narrow, by our tests."], "structure": {"cell": {"a": 12.09, "c": 14.207}, "sites": [["Ba", "18e", 0.3749, 0, 0.25], ["La", "6a", 0, 0, 0.25], ["Sc", "6b", 0, 0, 0], ["S", "36f", 0.0241, 0.1827, 0.3899]], "relaxed_in": "r²SCAN+rVV10", "starting_structure": "a guess, made by putting other elements into another crystal's structure, and relaxing or resizing it with learned potentials"}, "values": {"electron_mass_mₑ": 1.4, "electron_masses_by_direction_mₑ": {"in the ab plane": 6.7, "along c": 0.53}, "electron_density_of_states_mass_mₑ": 5.7, "effective_density_of_conduction_states_at_300_K_per_cm3": 3.4e+20, "conduction_bottom_at": "near k = (0.35, 0.35, 0)", "distance_to_the_next_conduction_band_eV": 0.27, "hole_mass_mₑ": 2.8, "hole_masses_by_direction_mₑ": {"in the ab plane": 2.7, "along c": 3.0}, "hole_density_of_states_mass_mₑ": 4.1, "effective_density_of_valence_states_at_300_K_per_cm3": 2.1e+20, "valence_top_at": "Γ", "distance_to_the_next_valence_band_eV": 0.0}, "ground_state": {"method": "r²SCAN+rVV10", "program": "dft", "energy_above_hull_meV_per_atom": 0, "magnetic_order": "none"}, "run_times": {"this_property": ["r²SCAN+rVV10 single point with band energies, 6 runs (22 atoms, 3×3×3 k-mesh): from 7 s (bands at 16 k-points) to 75 s (bands at 320 k-points) on 16 vCPUs (AMD EPYC), summing to 4.2 min.", "BoltzTraP2, band interpolation and Boltzmann transport (22 atoms, 8 bands, 612 irreducible k-points): 13 s on 4 vCPUs (AMD EPYC).", "Together these used 68 vCPU-minutes."]}}